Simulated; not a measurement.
{"material": "P4₂/nmc ZrO₂(100) on P2₁/c Sr₂B₂O₅(101)", "family": "junctions of semiconductors and insulators", "design": {"substrate": "Sr2B2O5", "film": "ZrO2 P4_2/nmc", "fit": 1}, "method": "One abrupt interface between two stoichiometric slabs in vacuum, at 0 K, with the film strained to the substrate. Indices are on the axes of each space group's standard setting. Each crystal was relaxed beforehand in r²SCAN+rVV10 in VASP. The learned potential PET-MAD ranked its faces and endings, and with D3 chose the arrangement, and but for magnetic metals and some other magnets set the film's thinning and inner displacements and each slab's far face, which DFT holds as they are. r²SCAN+rVV10 in our DFT code (PAW, 480 eV, dipole correction) relaxed up to 6 Å on each side of the interface, and the same atoms of each slab alone, for up to three pairs of endings. The values are those of the pair with the highest work of separation less the cost of its two cuts, which is the potential's less what the bare slabs gain in DFT. Band edges are those of the unstrained bulk crystals in HSE06, plus any spin–orbit shift from r²SCAN in VASP, lined up by the atoms' potentials in each slab's middle, and followed to the interface along any field there.", "check_against_measurements": {"summary": "The valence offsets were compared with published measurements on 103 pairs, whatever face was measured, and the conduction offsets on 40, many of them derived from measured gaps. They were 0.91 and 0.93 eV off (root mean square). Half of the valence offsets were within 0.38 eV, but 19 missed by over 1 eV, and the worst by 3.9 eV. Sorted afterwards, those with a face that is said to be made neutral by a partly filled plane, or with a warning of a field, did no better than predicting no change, and those with a gap of over 6 eV were about 1.2 eV off. The work and the dipole are unchecked. About a fifth of the library was added after this comparison: most of its magnets, ordered alloys and semimetals, every crystal of over 24 atoms, and those with Pr, Nd or a noble gas.", "properties": {"valence offset": {"bar": "missed, with a mean error in a change of 0.92 eV, against a bar of 0.35 and 1.76 for predicting no change", "least_change_taken_as_resolved": "0.95 eV"}, "conduction offset": {"bar": "missed, with a mean error in a change of 0.70 eV, against a bar of 0.35 and 1.42 for predicting no change", "least_change_taken_as_resolved": "0.95 eV"}}}, "warnings": ["Only those faces of Sr₂B₂O₅ that have small cells were tried, so it may have one of lower energy.", "Nothing tests how far the two crystals would react in time, or whether this interface could be grown. Other faces, endings or oxygen contents can give very different values."], "caution": "Some of these results are doubtful; see the notes after them.", "substrate": {"formula": "Sr2B2O5", "space_group": "P2_1/c", "lattice_lengths_A": [7.723, 5.335, 11.824], "face": "(101)", "cells_in_the_ending": 1, "outer_planes_before_relaxing": "Sr₂, B₄O₇ at 1.4 Å, O₃ at 1.7 Å, Sr₂ at 2.9 Å (the cut goes through a plane of Sr₃, and leaves it partly filled, with Sr₂)", "on_the_relaxed_bare_face": "each element's outermost atom lies at a depth of 0.0 Å for Sr, 0.7 Å for O and 0.9 Å for B", "hse06_gap_eV": 6.17, "r2scan_rvv10_gap_without_spin_orbit_coupling_eV": 4.93, "spin_orbit_coupling_included": true, "bare_ionisation_energy_eV": 4.38, "bare_electron_affinity_eV": -1.78}, "film": {"formula": "ZrO2", "space_group": "P4_2/nmc", "lattice_lengths_A": [3.596, 3.596, 5.201], "face": "(100)", "cells_in_the_ending": 1, "outer_planes_before_relaxing": "ZrO₂, ZrO₂ at 1.8 Å", "on_the_relaxed_bare_face": "each element's outermost atom lies at a depth of 0.0 Å for O and 0.3 Å for Zr", "note": "The lattice lengths are the unstrained crystal's, and the bare levels the strained film's.", "hse06_gap_eV": 5.69, "r2scan_rvv10_gap_without_spin_orbit_coupling_eV": 4.58, "spin_orbit_coupling_included": true, "bare_ionisation_energy_eV": 7.22, "bare_electron_affinity_eV": 1.53}, "fit": "4 cells of ZrO₂(100) on 1 of Sr₂B₂O₅(101), with [001] along [010], in 77.4 Å² and 240 atoms; the film is strained by +2.6% and +0.9% in the plane and −0.7% along its normal", "values": {"valence_offset_eV": 0.48, "conduction_offset_eV": 0.01, "work_of_separation_J_per_m2": 1.55, "shortest_distance_across_A": 2.22, "interface_dipole_eV": 3.32, "alignment": "between types I and II, as the two conduction edges are nearly level"}, "standard_errors": {}, "definitions": {"valence_offset_eV": "The film's valence edge less the substrate's.", "conduction_offset_eV": "The film's conduction edge less the substrate's.", "work_of_separation_J_per_m2": "The energy to part the interface into two relaxed slabs, with the film still strained.", "shortest_distance_across_A": "The shortest distance between an atom of the substrate and one of the film.", "interface_dipole_eV": "How far joining raises the film's levels against the substrate's, from where a common vacuum level puts them."}, "search": ["the learned potential PET-MAD, with D3's dispersion, relaxed 32 placings, and has a work of separation of 1.61 J/m² for this one", "Sr₂B₂O₅ ends, before relaxing and in one cell of its face, in Sr₂, B₄O₇ at 1.4 Å, O₃ at 1.7 Å, Sr₂ at 2.9 Å (the cut goes through a plane of Sr₃, and leaves it partly filled, with Sr₂)", "ZrO₂ ends, before relaxing and in one cell of its face, in ZrO₂, ZrO₂ at 1.8 Å"], "other_endings": [], "bonding": "shortest distance across 2.22 Å (Zr–O, the film's atom first); contacts within 1.17 times their covalent radii and 0.7 Å of both atoms' shortest: Zr–O 5.2 per nm² at 2.22–2.29 Å, O–Sr 5.2 per nm² at 2.27–2.45 Å", "structure": {"cell_A": [[5.335, 0.0, 0.0], [0.0, 14.506, 0.0], [0.0, 0.0, 50.4]], "symbols": "Sr Sr O O O B O B O B O O B O O O Sr Sr Sr Sr O O O B O O B B O O B O O O Sr Sr Sr Sr O O O B O O B B O O B O O O Sr Sr Sr Sr O O O B O B O B O O B O O O Sr Sr Sr Sr O O O B O O B B O O B O O O Sr Sr Sr Sr O O O B O O B B O O B O O O Sr Sr Zr O O Zr O O Zr O O Zr O O Zr O O Zr O O Zr O O Zr O O Zr O O Zr O O Zr O O Zr O O Zr O O Zr O O Zr O O Zr O O Zr O O Zr O O Zr O O Zr O O Zr O O Zr O O Zr O O Zr O O Zr O O Zr O O Zr O O Zr O O Zr O O Zr O O Zr O O Zr O O Zr O O Zr O O Zr O O Zr O O Zr O O Zr O O Zr O O Zr O O Zr O O Zr O O Zr O O Zr O O", "substrate_atoms": 108, "positions_from_the_learned_potential_A": [[2.32, 1.51, 6.5], [0.43, 8.92, 6.59], [4.33, 10.72, 7.26], [3.53, 14.15, 7.27], [3.63, 3.14, 7.47], [4.85, 14.01, 7.47], [3.29, 5.43, 7.78], [0.07, 11.4, 7.71], [4.11, 7.59, 7.47], [3.02, 6.79, 7.62], [1.24, 10.74, 8.0], [0.1, 12.79, 7.89], [2.72, 4.13, 7.69], [0.41, 0.54, 7.4], [1.4, 3.88, 7.8], [1.78, 7.34, 7.75], [3.05, 9.41, 8.97], [5.21, 2.28, 9.12], [0.22, 5.84, 9.05], [2.19, 13.26, 9.2], [3.58, 0.94, 10.4], [4.2, 4.12, 10.51], [4.8, 7.73, 10.52], [2.86, 4.1, 10.65], [4.76, 10.04, 10.73], [3.78, 12.13, 10.63], [2.36, 1.45, 10.61], [4.96, 11.45, 10.75], [1.22, 0.7, 10.6], [2.11, 2.86, 10.72], [0.22, 8.84, 10.73], [2.05, 5.19, 10.8], [1.56, 8.9, 10.9], [0.8, 12.05, 10.99], [4.85, 14.07, 12.01], [2.91, 7.13, 12.15], [2.43, 10.83, 12.32], [0.48, 3.89, 12.46], [4.52, 5.9, 13.56], [3.74, 9.05, 13.61], [3.18, 12.74, 13.72], [5.09, 9.1, 13.76], [3.22, 0.55, 13.77], [4.2, 2.66, 13.78], [0.37, 6.5, 13.78], [3.04, 1.96, 13.84], [1.54, 5.8, 13.84], [0.55, 7.91, 13.85], [2.42, 13.86, 13.85], [0.51, 10.23, 13.9], [1.07, 13.92, 14.01], [1.85, 2.56, 14.06], [3.15, 4.57, 15.15], [5.09, 12.13, 15.3], [0.24, 1.34, 15.46], [2.19, 8.9, 15.6], [3.49, 10.91, 16.7], [4.26, 14.05, 16.75], [4.83, 3.24, 16.86], [2.92, 14.11, 16.9], [4.78, 5.56, 16.91], [2.3, 11.51, 16.92], [3.8, 7.67, 16.92], [4.96, 6.97, 16.98], [1.13, 10.8, 16.98], [2.12, 12.92, 16.99], [0.25, 4.37, 17.0], [2.16, 0.73, 17.04], [1.6, 4.42, 17.15], [0.82, 7.57, 17.2], [4.85, 9.58, 18.3], [2.91, 2.64, 18.44], [2.43, 6.34, 18.6], [0.48, 13.91, 18.75], [4.55, 1.39, 19.77], [3.7, 4.55, 19.93], [3.15, 8.33, 19.89], [5.03, 4.62, 20.17], [3.13, 10.66, 19.93], [4.19, 12.72, 20.09], [0.38, 2.01, 20.02], [3.02, 12.05, 20.17], [1.58, 1.38, 20.1], [0.51, 3.43, 20.1], [2.38, 9.44, 20.07], [0.43, 5.71, 20.54], [1.04, 9.46, 20.29], [1.87, 12.65, 20.56], [3.25, 0.29, 21.58], [4.81, 7.75, 21.68], [0.2, 11.3, 21.68], [2.16, 4.04, 21.83], [3.12, 6.21, 22.66], [3.6, 9.78, 22.74], [4.81, 13.32, 22.92], [2.36, 9.4, 23.16], [0.42, 0.95, 22.74], [4.08, 2.64, 22.79], [2.04, 6.85, 23.16], [5.3, 2.19, 23.2], [1.07, 6.23, 23.9], [1.79, 8.17, 22.79], [0.49, 14.15, 23.26], [1.52, 10.26, 23.85], [1.6, 13.74, 23.94], [0.86, 3.0, 23.89], [4.4, 4.76, 24.1], [3.37, 11.88, 24.12], [1.65, 2.82, 43.55], [2.78, 4.63, 43.9], [0.3, 4.63, 43.84], [4.25, 4.63, 42.34], [3.06, 2.82, 42.08], [0.33, 2.82, 42.02], [1.14, 2.82, 40.09], [2.07, 4.63, 40.09], [4.76, 4.63, 40.26], [3.72, 4.63, 38.44], [2.71, 2.82, 38.44], [0.04, 2.82, 38.44], [1.07, 2.82, 36.65], [2.08, 4.63, 36.65], [4.75, 4.62, 36.65], [3.72, 4.63, 34.87], [2.71, 2.82, 34.87], [0.04, 2.82, 34.87], [1.07, 2.82, 33.08], [2.08, 4.63, 33.08], [4.75, 4.62, 33.08], [3.72, 4.63, 31.3], [2.71, 2.82, 31.3], [0.04, 2.82, 31.3], [1.15, 2.82, 29.6], [2.11, 4.64, 29.57], [4.79, 4.62, 29.52], [3.97, 4.66, 27.64], [2.92, 2.86, 27.72], [0.25, 2.75, 27.74], [1.45, 2.87, 26.08], [2.61, 4.64, 25.81], [0.05, 4.66, 26.15], [1.65, 6.45, 43.55], [2.78, 8.26, 43.9], [0.3, 8.26, 43.84], [4.25, 8.26, 42.34], [3.06, 6.44, 42.08], [0.33, 6.45, 42.02], [1.14, 6.45, 40.09], [2.07, 8.26, 40.09], [4.76, 8.26, 40.26], [3.72, 8.26, 38.44], [2.71, 6.45, 38.44], [0.04, 6.45, 38.44], [1.07, 6.44, 36.65], [2.08, 8.25, 36.65], [4.75, 8.25, 36.65], [3.72, 8.26, 34.87], [2.71, 6.45, 34.87], [0.04, 6.45, 34.87], [1.07, 6.44, 33.08], [2.08, 8.25, 33.08], [4.75, 8.25, 33.08], [3.72, 8.26, 31.3], [2.71, 6.45, 31.3], [0.04, 6.45, 31.3], [1.11, 6.46, 29.6], [2.02, 8.26, 29.64], [4.67, 8.24, 29.51], [3.99, 8.27, 27.49], [2.84, 6.44, 27.69], [0.15, 6.53, 27.77], [1.37, 6.52, 26.13], [2.48, 8.25, 25.87], [5.28, 8.23, 25.9], [1.65, 10.07, 43.55], [2.78, 11.88, 43.9], [0.3, 11.89, 43.84], [4.25, 11.88, 42.34], [3.06, 10.07, 42.08], [0.33, 10.07, 42.02], [1.14, 10.07, 40.09], [2.07, 11.89, 40.09], [4.76, 11.89, 40.26], [3.72, 11.89, 38.44], [2.71, 10.07, 38.44], [0.04, 10.07, 38.44], [1.07, 10.07, 36.65], [2.08, 11.88, 36.65], [4.75, 11.88, 36.65], [3.72, 11.89, 34.87], [2.71, 10.07, 34.87], [0.04, 10.07, 34.87], [1.07, 10.07, 33.08], [2.08, 11.88, 33.08], [4.75, 11.88, 33.08], [3.72, 11.89, 31.3], [2.71, 10.07, 31.3], [0.04, 10.07, 31.3], [1.11, 10.07, 29.58], [2.1, 11.9, 29.5], [4.75, 11.92, 29.5], [3.84, 11.82, 27.6], [2.75, 10.01, 27.69], [0.07, 10.0, 27.81], [1.19, 10.01, 26.09], [2.16, 11.95, 26.14], [4.87, 11.49, 25.89], [1.65, 13.7, 43.55], [2.78, 1.01, 43.9], [0.3, 1.01, 43.84], [4.25, 1.0, 42.34], [3.06, 13.7, 42.08], [0.33, 13.7, 42.02], [1.14, 13.7, 40.09], [2.07, 1.01, 40.09], [4.76, 1.01, 40.26], [3.72, 1.01, 38.44], [2.71, 13.7, 38.44], [0.04, 13.7, 38.44], [1.07, 13.7, 36.65], [2.08, 1.0, 36.65], [4.75, 1.0, 36.65], [3.72, 1.01, 34.87], [2.71, 13.7, 34.87], [0.04, 13.7, 34.87], [1.07, 13.7, 33.08], [2.08, 1.0, 33.08], [4.75, 1.0, 33.08], [3.72, 1.01, 31.3], [2.71, 13.7, 31.3], [0.04, 13.7, 31.3], [1.09, 13.7, 29.56], [2.03, 1.0, 29.64], [4.73, 0.99, 29.49], [4.13, 1.05, 27.48], [2.94, 13.8, 27.65], [0.2, 13.71, 27.67], [1.49, 13.98, 26.12], [2.65, 1.16, 25.9], [0.09, 1.05, 25.86]], "relaxed_positions_A": [[2.32, 1.51, 6.5], [0.43, 8.92, 6.59], [4.33, 10.72, 7.26], [3.53, 14.15, 7.27], [3.63, 3.14, 7.47], [4.85, 14.01, 7.47], [3.29, 5.43, 7.78], [0.07, 11.4, 7.71], [4.11, 7.59, 7.47], [3.02, 6.79, 7.62], [1.24, 10.74, 8.0], [0.1, 12.79, 7.89], [2.72, 4.13, 7.69], [0.41, 0.54, 7.4], [1.4, 3.88, 7.8], [1.78, 7.34, 7.75], [3.05, 9.41, 8.97], [5.21, 2.28, 9.12], [0.22, 5.84, 9.05], [2.19, 13.26, 9.2], [3.58, 0.94, 10.4], [4.2, 4.12, 10.51], [4.8, 7.73, 10.52], [2.86, 4.1, 10.65], [4.76, 10.04, 10.73], [3.78, 12.13, 10.63], [2.36, 1.45, 10.61], [4.96, 11.45, 10.75], [1.22, 0.7, 10.6], [2.11, 2.86, 10.72], [0.22, 8.84, 10.73], [2.05, 5.19, 10.8], [1.56, 8.9, 10.9], [0.8, 12.05, 10.99], [4.85, 14.07, 12.01], [2.91, 7.13, 12.15], [2.43, 10.83, 12.32], [0.48, 3.89, 12.46], [4.52, 5.9, 13.56], [3.74, 9.05, 13.61], [3.18, 12.74, 13.72], [5.09, 9.1, 13.76], [3.22, 0.55, 13.77], [4.2, 2.66, 13.78], [0.37, 6.5, 13.78], [3.04, 1.96, 13.84], [1.54, 5.8, 13.84], [0.55, 7.91, 13.85], [2.42, 13.86, 13.85], [0.51, 10.23, 13.9], [1.07, 13.92, 14.01], [1.85, 2.56, 14.06], [3.15, 4.57, 15.15], [5.09, 12.13, 15.3], [0.24, 1.34, 15.46], [2.19, 8.9, 15.6], [3.49, 10.91, 16.7], [4.26, 14.05, 16.75], [4.83, 3.24, 16.86], [2.92, 14.11, 16.9], [4.78, 5.56, 16.91], [2.3, 11.51, 16.92], [3.8, 7.67, 16.92], [4.96, 6.97, 16.98], [1.13, 10.8, 16.98], [2.12, 12.92, 16.99], [0.25, 4.37, 17.0], [2.16, 0.73, 17.04], [1.6, 4.42, 17.15], [0.82, 7.57, 17.2], [4.85, 9.58, 18.3], [2.91, 2.64, 18.44], [2.43, 6.34, 18.6], [0.48, 13.91, 18.75], [4.56, 1.38, 19.75], [3.68, 4.54, 19.92], [3.17, 8.33, 19.87], [5.01, 4.62, 20.14], [3.15, 10.65, 19.93], [4.19, 12.72, 20.06], [0.38, 2.02, 20.01], [3.02, 12.05, 20.15], [1.59, 1.4, 20.12], [0.5, 3.44, 20.06], [2.39, 9.43, 20.06], [0.41, 5.72, 20.49], [1.05, 9.45, 20.27], [1.86, 12.64, 20.53], [3.26, 0.3, 21.61], [4.8, 7.75, 21.7], [0.21, 11.29, 21.67], [2.14, 4.02, 21.83], [3.1, 6.18, 22.64], [3.6, 9.78, 22.73], [4.83, 13.3, 22.9], [2.36, 9.4, 23.15], [0.39, 0.94, 22.72], [4.08, 2.65, 22.75], [2.02, 6.84, 23.14], [5.29, 2.19, 23.19], [1.04, 6.23, 23.87], [1.8, 8.17, 22.77], [0.5, 14.14, 23.24], [1.52, 10.25, 23.83], [1.63, 13.75, 23.9], [0.85, 3.0, 23.87], [4.38, 4.75, 24.1], [3.38, 11.87, 24.11], [1.63, 2.82, 43.53], [2.75, 4.64, 43.88], [0.28, 4.64, 43.82], [4.23, 4.64, 42.32], [3.04, 2.82, 42.06], [0.31, 2.82, 42.0], [1.12, 2.83, 40.08], [2.04, 4.64, 40.08], [4.73, 4.64, 40.25], [3.7, 4.64, 38.42], [2.69, 2.82, 38.42], [0.02, 2.83, 38.42], [1.04, 2.82, 36.64], [2.06, 4.63, 36.63], [4.73, 4.63, 36.64], [3.7, 4.64, 34.85], [2.69, 2.82, 34.85], [0.02, 2.83, 34.85], [1.04, 2.82, 33.07], [2.06, 4.63, 33.06], [4.73, 4.63, 33.06], [3.7, 4.64, 31.28], [2.69, 2.82, 31.28], [0.02, 2.83, 31.28], [1.13, 2.82, 29.59], [2.11, 4.65, 29.54], [4.79, 4.63, 29.5], [3.96, 4.66, 27.63], [2.9, 2.87, 27.7], [0.22, 2.75, 27.72], [1.44, 2.86, 26.08], [2.6, 4.65, 25.78], [0.04, 4.66, 26.14], [1.63, 6.45, 43.53], [2.75, 8.26, 43.88], [0.28, 8.27, 43.82], [4.23, 8.26, 42.32], [3.04, 6.45, 42.06], [0.31, 6.45, 42.0], [1.12, 6.45, 40.08], [2.04, 8.26, 40.08], [4.73, 8.26, 40.25], [3.7, 8.26, 38.42], [2.69, 6.45, 38.42], [0.02, 6.45, 38.42], [1.04, 6.45, 36.64], [2.06, 8.26, 36.63], [4.73, 8.26, 36.64], [3.7, 8.26, 34.85], [2.69, 6.45, 34.85], [0.02, 6.45, 34.85], [1.04, 6.45, 33.07], [2.06, 8.26, 33.06], [4.73, 8.26, 33.06], [3.7, 8.26, 31.28], [2.69, 6.45, 31.28], [0.02, 6.45, 31.28], [1.1, 6.46, 29.58], [2.0, 8.27, 29.61], [4.66, 8.24, 29.49], [3.97, 8.27, 27.48], [2.82, 6.45, 27.68], [0.13, 6.54, 27.75], [1.36, 6.52, 26.12], [2.47, 8.24, 25.83], [5.26, 8.24, 25.88], [1.63, 10.08, 43.53], [2.75, 11.89, 43.88], [0.28, 11.89, 43.82], [4.23, 11.89, 42.32], [3.04, 10.08, 42.06], [0.31, 10.08, 42.0], [1.12, 10.08, 40.08], [2.04, 11.89, 40.08], [4.73, 11.89, 40.25], [3.7, 11.89, 38.42], [2.69, 10.08, 38.42], [0.02, 10.08, 38.42], [1.04, 10.07, 36.64], [2.06, 11.89, 36.63], [4.73, 11.88, 36.64], [3.7, 11.89, 34.85], [2.69, 10.08, 34.85], [0.02, 10.08, 34.85], [1.04, 10.07, 33.07], [2.06, 11.89, 33.06], [4.73, 11.88, 33.06], [3.7, 11.89, 31.28], [2.69, 10.08, 31.28], [0.02, 10.08, 31.28], [1.09, 10.08, 29.56], [2.09, 11.9, 29.47], [4.74, 11.92, 29.48], [3.83, 11.82, 27.59], [2.72, 10.01, 27.66], [0.04, 10.01, 27.78], [1.18, 10.01, 26.08], [2.16, 11.95, 26.11], [4.88, 11.53, 25.87], [1.63, 13.7, 43.53], [2.75, 1.01, 43.88], [0.28, 1.01, 43.82], [4.23, 1.01, 42.32], [3.04, 13.7, 42.06], [0.31, 13.7, 42.0], [1.12, 13.71, 40.08], [2.04, 1.01, 40.08], [4.73, 1.01, 40.25], [3.7, 1.01, 38.42], [2.69, 13.7, 38.42], [0.02, 13.71, 38.42], [1.04, 13.7, 36.64], [2.06, 1.01, 36.63], [4.73, 1.0, 36.64], [3.7, 1.01, 34.85], [2.69, 13.7, 34.85], [0.02, 13.71, 34.85], [1.04, 13.7, 33.07], [2.06, 1.01, 33.06], [4.73, 1.0, 33.06], [3.7, 1.01, 31.28], [2.69, 13.7, 31.28], [0.02, 13.71, 31.28], [1.07, 13.71, 29.55], [2.02, 1.0, 29.61], [4.71, 0.99, 29.47], [4.12, 1.05, 27.46], [2.93, 13.81, 27.64], [0.18, 13.72, 27.65], [1.48, 13.97, 26.11], [2.64, 1.15, 25.88], [0.07, 1.05, 25.83]], "largest_force_eV_per_A": 0.077}, "notes_on_the_results": {"warnings": ["Sr₂B₂O₅'s bare levels, and so the dipole, are those of its partly filled plane, and may be far from a real surface's. So may the line-up, where the crystals hardly bond."]}, "run_times": ["structure search with the learned potential PET-MAD and D3 (240 atoms): 600 s on 16 vCPUs (Intel Xeon).", "r²SCAN+rVV10 potentials and edges of a bulk crystal in our DFT code, 2 runs (6 to 36 atoms): 4 to 8 s each on 16 vCPUs (AMD EPYC).", "HSE06 band edges of a bulk crystal in our DFT code (36 atoms): 28 s on 60 vCPUs (AMD EPYC).", "HSE06 band edges of a bulk crystal in our DFT code (6 atoms): 6 s on 16 vCPUs (AMD EPYC).", "r²SCAN+rVV10 relaxation of a slab in our DFT code, 3 runs (108 to 240 atoms): 137 to 1,088 s each on 16 vCPUs (AMD EPYC, Intel Xeon).", "r²SCAN+rVV10 single point of a slab in our DFT code, 3 runs (108 to 240 atoms): 52 to 274 s each on 16 vCPUs (AMD EPYC, Intel Xeon)."]}